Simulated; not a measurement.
{"series": "Adsorption of aldehydes and ketones on amorphous Si₂N₂O with 1.7 NH₂, 3.4 OH and 3.4 NH per nm²", "what_changes": "the groups on the carbonyl", "about": "These values are gathered from the members' own records, and the series may have further members that aren't given here. A pair of members is compared in the methods that have both. The methods disagree on it if two put it in opposite orders, each by more than any stated margin, and it's otherwise too close to tell if one is within that margin. Signs are counted likewise. A percentage is null where the mean size is within the margin. Agreement between methods doesn't show that they're right.", "quantities": [{"quantity": "adsorption energy, in eV", "methods_and_checks": ["Plane-wave PAW DFT, with one adsorbate in a periodic slab's cell. A learned potential proposed the poses, r²SCAN+rVV10 relaxed the best, and the other functionals took its lowest structure, which they relaxed again on metals and left as it was elsewhere, so another form may be lower in them. Each value is for the lowest structure found in which the adsorbate stays whole, counted from the clean slab and the free adsorbate, and is negative for binding. A member that reacted in every start, or in effect in its lowest structure, is missing. Reactions weren't searched for and no barrier was calculated, so a member with no remark on a lower product may be only metastable too. Members can also differ in their cell, as each one's coverage shows, and unlike surfaces in their slab's thickness and in how fully they're ended."], "members": [{"member": "MeCHO", "note": "0.8 per nm²; O bonded to the surface's Si at 1.70 Å, hydrogen-bonded; counted from a metastable form of the clean slab; the search also met a lower product of a reaction, at -1.35 eV in r²SCAN+rVV10; its class is unchecked against measurements", "r²SCAN+rVV10": -1.25, "rev-vdW-DF2": -1.12, "RPBE-D3": -0.88, "HSE06-D3": -1.27, "ωB97M-V": -1.22}, {"member": "acetone", "note": "0.8 per nm²; O bonded to the surface's Si at 1.70 Å, hydrogen-bonded; counted from a metastable form of the clean slab; its class is unchecked against measurements", "r²SCAN+rVV10": -1.07, "rev-vdW-DF2": -0.95, "RPBE-D3": -0.72, "HSE06-D3": -1.08, "ωB97M-V": -1.08}, {"member": "butanal", "note": "0.8 per nm²; O bonded to the surface's Si at 1.70 Å, hydrogen-bonded; counted from a metastable form of the clean slab; its class is unchecked against measurements", "r²SCAN+rVV10": -1.34, "rev-vdW-DF2": -1.21, "RPBE-D3": -0.99, "HSE06-D3": -1.39, "ωB97M-V": -1.34}, {"member": "benzaldehyde", "note": "0.8 per nm²; hydrogen-bonded; counted from a metastable form of the clean slab; its class is unchecked against measurements", "r²SCAN+rVV10": -0.91, "rev-vdW-DF2": -0.8, "RPBE-D3": -0.82, "HSE06-D3": -0.95, "ωB97M-V": -0.93}], "agreement": {"margin": 0.05, "all methods": {"on_each_member's_sign": {"agree": 4, "disagree": 0}, "on_each_pair's_order": {"agree": 5, "disagree": 1}}, "rev-vdW-DF2 against r²SCAN+rVV10": {"on_each_member's_sign": {"agree": 4, "disagree": 0}, "on_each_pair's_order": {"agree": 6, "disagree": 0}, "mean_difference": 0.123, "mean_absolute_difference_as_percent_of_the_mean_size": 10.7, "mean_absolute_difference_in_changes_between_members_as_percent_of_their_mean_size": 4.8}, "RPBE-D3 against r²SCAN+rVV10": {"on_each_member's_sign": {"agree": 4, "disagree": 0}, "on_each_pair's_order": {"agree": 5, "disagree": 1}, "mean_difference": 0.29, "mean_absolute_difference_as_percent_of_the_mean_size": 25.4, "mean_absolute_difference_in_changes_between_members_as_percent_of_their_mean_size": 57.1}, "HSE06-D3 against r²SCAN+rVV10": {"on_each_member's_sign": {"agree": 4, "disagree": 0}, "on_each_pair's_order": {"agree": 6, "disagree": 0}, "mean_difference": -0.03, "mean_absolute_difference_as_percent_of_the_mean_size": 2.6, "mean_absolute_difference_in_changes_between_members_as_percent_of_their_mean_size": 9.5}, "ωB97M-V against r²SCAN+rVV10": {"on_each_member's_sign": {"agree": 4, "disagree": 0}, "on_each_pair's_order": {"agree": 6, "disagree": 0}, "mean_difference": 0.0, "mean_absolute_difference_as_percent_of_the_mean_size": 1.3, "mean_absolute_difference_in_changes_between_members_as_percent_of_their_mean_size": 10.9}}}]}